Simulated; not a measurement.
{"formula": "Gd3Al4CmO12", "space_group": "Pm", "property": "orbital make-up of the electronic states", "method": {"name": "r²SCAN, with Löwdin's projections of the states", "program": "our DFT code", "known_error": "In our tests on 61 crystals, our DFT code and VASP agreed within 0.05 eV on a centre and 1 point on a share nine times in ten, but another choice of orbitals often changes a share by 10 to 60% of itself, and typically moves a centre by 0.1 eV, or by 0.3 for an early metal's d and 0.7 for a metal's p."}, "notes": ["Our DFT code projects the states on free atoms' orbitals, made orthogonal by Löwdin's method, and our own script averages over energy, so counts and shares are approximate.", "A shell's centre is the mean energy of the middle 80% of its filled states, over all its element's atoms, and its marks are the means around their 10% and 90% points. Its count includes its share of the bonds, so a formally empty shell has one too.", "What a shell has below the lowest energy that is counted, as in the 2s bands of N, O and F, is left out, so its count can be short.", "r²SCAN puts Gd's filled 4f states about 3 eV too high, and its empty ones too low.", "Energies are from the valence-band top, and states are counted down to −12 eV. A shell may have gaps between its marks, so its centre is a mean and needn't be a level. Weight in a distant band can pull a mark far out, and the centre too.", "In reality the 5f states of Cm are much changed by spin–orbit coupling and by correlation, which are left out, so their figures are only a rough guide.", "The shares of the highest filled and the lowest empty state are means over any states that are degenerate with them. Those within 0.3 eV can differ, since a flatter band nearby can outweigh that state.", "The rest of the states lies in shells that aren't named, such as most elements' outer s, or in no orbital, as between the atoms. Most metals' empty p shells aren't projected on, so their neighbours' counts and shares take in part of that weight.", "The d shells of Gd and Cm are wide enough to take in part of the neighbours' states, so their weight in the filled states can be too high.", "These states are calculated without spin–orbit coupling, which would split Gd 4f.", "The remaining notes are on the crystal's structure and ground state.", "Nearly all the compounds of Cm from which the hull is built are copies of like elements' compounds, so a missing competing phase is likelier than usual.", "The gap in r²SCAN is typically 20 to 30% too narrow, by our tests.", "With spin–orbit coupling a gap in r²SCAN is usually too narrow, so it needn't be nearer the real one than the gap without.", "r²SCAN can choose the wrong magnetic order, or give one to a crystal that really has none."], "structure": {"cell": {"a": 5.266, "b": 7.464, "c": 5.308, "beta": 90.09}, "sites": [["Gd", "1a", 0, 0, 0], ["Gd", "1a", 0.484, 0, 0.4984], ["Gd", "1b", 0.5, 0.5, 0.4248], ["Al", "2c", 0.4914, 0.2487, 0.9618], ["Al", "2c", 0.9912, 0.2488, 0.4625], ["Cm", "1b", 0.9829, 0.5, 0.9295], ["O", "1a", 0.5655, 0, 0.9457], ["O", "1a", 0.9184, 0, 0.4489], ["O", "1b", 0.0647, 0.5, 0.4712], ["O", "1b", 0.4246, 0.5, 0.9778], ["O", "2c", 0.2092, 0.21, 0.7446], ["O", "2c", 0.2729, 0.2101, 0.2441], ["O", "2c", 0.7074, 0.2882, 0.6775], ["O", "2c", 0.7714, 0.285, 0.1815]], "relaxed_in": "r²SCAN", "starting_structure": "a guess, made by putting other elements into another crystal's structure, with its cell estimated from like compounds, by learned potentials and a fit to DFT's volumes"}, "values": {"filled_shells": {"Gd 5d": {"electrons_per_atom": 1.2, "centre_eV": -3.4, "lower_mark_eV": -5.6, "upper_mark_eV": -1.5}, "Gd 4f": {"electrons_per_atom": 7.1, "centre_eV": -3.14, "lower_mark_eV": -3.5, "upper_mark_eV": -2.6}, "Al 3p": {"electrons_per_atom": 0.7, "centre_eV": -4.6, "lower_mark_eV": -6.1, "upper_mark_eV": -2.6}, "Cm 6d": {"electrons_per_atom": 1.2, "centre_eV": -3.48, "lower_mark_eV": -5.7, "upper_mark_eV": -1.4}, "Cm 5f": {"electrons_per_atom": 7.1, "centre_eV": -0.85, "lower_mark_eV": -2.3, "upper_mark_eV": -0.3}, "O 2p": {"electrons_per_atom": 5.0, "centre_eV": -2.95, "lower_mark_eV": -5.5, "upper_mark_eV": -1.2}}, "shares_within_0.3_eV_of_the_valence_band_top_percent": {"Cm 5f": 62, "O 2p": 34, "Cm 6d": 2, "Gd 5d": 1, "the rest": 2}, "shares_within_0.3_eV_of_the_conduction_band_bottom_percent": {"Gd 4f": 96, "Gd 5d": 1, "O 2p": 1, "Cm 5f": 1, "the rest": 1}, "shares_of_the_highest_filled_state_percent": {"Cm 5f": 61, "O 2p": 35, "Cm 6d": 1, "the rest": 2}, "shares_of_the_lowest_empty_state_percent": {"Gd 4f": 95, "Gd 5d": 2, "Cm 6d": 2, "O 2p": 1, "the rest": 1}}, "ground_state": {"method": "r²SCAN", "program": "our DFT code", "energy_above_hull_meV_per_atom": 2, "magnetic_order": "ferrimagnetic"}, "run_times": {"this_property": ["Our DFT code, r²SCAN single point with density of states (20 atoms, 100 k-points, 968-point k-mesh for the density of states, spin-polarised): 2.3 min on 16 vCPUs (AMD EPYC)."]}}